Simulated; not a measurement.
{"series": "Selective deposition: Hf(OiPr)₄ [tetraisopropoxohafnium] on a layer of SiMe₂(NMe₂)₂ [bis(dimethylamino)dimethylsilane] on each surface", "what_changes": "the surface", "about": "These values are gathered from the members' own records, and the series may have further members that aren't given here. A pair of members is compared in the methods that have both. The methods disagree on it if two put it in opposite orders, each by more than any stated margin, and it's otherwise too close to tell if one is within that margin. Signs are counted likewise. A percentage is null where the mean size is within the margin. Agreement between methods doesn't show that they're right.", "quantities": [{"quantity": "the whole precursor's adsorption energy on the full layer, in eV", "methods_and_checks": ["Plane-wave PAW DFT on slabs in the DFT code. Learned potentials proposed the structures, r²SCAN+rVV10 converged them, and any other method is a single point on those. Energies have no zero-point terms. Each member has the fastest of its searched reactions, by transition-state theory at 250 °C and 10 Pa, so the sort can change along the series. A product can fall back until its by-product leaves, or until a further step uses it up, which is assumed to take a second. An H atom that splits off an arriving molecule on a metal is assumed not to return. The layer is one packing in a small periodic cell, on an ideal slab, and a missing molecule repeats in every cell. A real layer has a range of gaps, and boundaries and dirt, and can spread aside to make room. A co-reactant can also change it, as by hydrolysing a silane's remaining ligands. So these numbers don't say whether a real film grows. No barrier in a layer has been checked against a measurement. Forty cases on layers were searched again, from another seed and with twice the effort. In r²SCAN+rVV10, 76 bound states moved by 0.06 eV on average (5% of the binding), and three were lower by 0.2 to 0.9 eV. 126 reactions' tops moved by 0.15 eV (13% of their mean distance from the gas's level): 12 were lower by 0.2 to 1.3 eV, and 14 higher by 0.2 to 1.0. So the fastest rate at 250 °C moved over a hundredfold on 17 of 75 faces. Both searches share their potentials and their rules for sites, and can miss the same path. These are calculated steps on ideal slabs, and no forecast of whether or where a film grows, even where the methods agree. A rule that we built on such steps called 22 of 50 published cases of selective deposition rightly (44%), where always saying “no selectivity” gets 25."], "members": [{"member": "amorphous HfO₂ with 6.7 OH per nm²", "r²SCAN+rVV10": -1.01, "rev-vdW-DF2": -0.88, "optB88-vdW": -1.4, "HSE06-D3(BJ)": -1.15, "ωB97M-V": -1.14}, {"member": "amorphous SiO₂ with 4.1 OH per nm²", "r²SCAN+rVV10": -1.13, "rev-vdW-DF2": -0.91, "optB88-vdW": -1.3, "HSE06-D3(BJ)": -1.01, "ωB97M-V": -1.25}, {"member": "bare W(110)", "r²SCAN+rVV10": -0.97, "rev-vdW-DF2": -0.82, "optB88-vdW": -1.21}], "agreement": {"margin": 0.1, "all methods": {"on_each_member's_sign": {"agree": 3, "disagree": 0}, "on_each_pair's_order": {"agree": 0, "disagree": 1, "too_close_to_tell": 2}}, "rev-vdW-DF2 against r²SCAN+rVV10": {"on_each_member's_sign": {"agree": 3, "disagree": 0}, "on_each_pair's_order": {"agree": 0, "disagree": 0, "too_close_to_tell": 3}, "mean_difference": 0.167, "mean_absolute_difference_as_percent_of_the_mean_size": 16.1, "mean_absolute_difference_in_changes_between_members_as_percent_of_their_mean_size": 56.2}, "optB88-vdW against r²SCAN+rVV10": {"on_each_member's_sign": {"agree": 3, "disagree": 0}, "on_each_pair's_order": {"agree": 0, "disagree": 0, "too_close_to_tell": 3}, "mean_difference": -0.267, "mean_absolute_difference_as_percent_of_the_mean_size": 25.7, "mean_absolute_difference_in_changes_between_members_as_percent_of_their_mean_size": 137.5}, "HSE06-D3(BJ) against r²SCAN+rVV10": {"on_each_member's_sign": {"agree": 2, "disagree": 0}, "on_each_pair's_order": {"agree": 0, "disagree": 1}, "mean_difference": -0.01, "mean_absolute_difference_as_percent_of_the_mean_size": 12.1, "mean_absolute_difference_in_changes_between_members_as_percent_of_their_mean_size": 216.7}, "ωB97M-V against r²SCAN+rVV10": {"on_each_member's_sign": {"agree": 2, "disagree": 0}, "on_each_pair's_order": {"agree": 1, "disagree": 0}, "mean_difference": -0.125, "mean_absolute_difference_as_percent_of_the_mean_size": 11.7, "mean_absolute_difference_in_changes_between_members_as_percent_of_their_mean_size": 8.3}}}, {"quantity": "the energy of the fastest reaction's top on the full layer, from the reactants, in eV", "methods_and_checks": ["Plane-wave PAW DFT on slabs in the DFT code. Learned potentials proposed the structures, r²SCAN+rVV10 converged them, and any other method is a single point on those. Energies have no zero-point terms. Each member has the fastest of its searched reactions, by transition-state theory at 250 °C and 10 Pa, so the sort can change along the series. A product can fall back until its by-product leaves, or until a further step uses it up, which is assumed to take a second. An H atom that splits off an arriving molecule on a metal is assumed not to return. The layer is one packing in a small periodic cell, on an ideal slab, and a missing molecule repeats in every cell. A real layer has a range of gaps, and boundaries and dirt, and can spread aside to make room. A co-reactant can also change it, as by hydrolysing a silane's remaining ligands. So these numbers don't say whether a real film grows. No barrier in a layer has been checked against a measurement. Forty cases on layers were searched again, from another seed and with twice the effort. In r²SCAN+rVV10, 76 bound states moved by 0.06 eV on average (5% of the binding), and three were lower by 0.2 to 0.9 eV. 126 reactions' tops moved by 0.15 eV (13% of their mean distance from the gas's level): 12 were lower by 0.2 to 1.3 eV, and 14 higher by 0.2 to 1.0. So the fastest rate at 250 °C moved over a hundredfold on 17 of 75 faces. Both searches share their potentials and their rules for sites, and can miss the same path. These are calculated steps on ideal slabs, and no forecast of whether or where a film grows, even where the methods agree. A rule that we built on such steps called 22 of 50 published cases of selective deposition rightly (44%), where always saying “no selectivity” gets 25."], "members": [{"member": "amorphous HfO₂ with 6.7 OH per nm²", "note": "O–H* + Hf(OiPr)₄ → O–Hf(OiPr)₃* + iPrOH. Its top is a constrained structure, and no saddle. Somewhere on its path other bonds changed too, or an inhibitor was pushed up.", "r²SCAN+rVV10": 0.33, "rev-vdW-DF2": 0.46, "optB88-vdW": -0.09, "HSE06-D3(BJ)": 0.25, "ωB97M-V": 0.23}, {"member": "amorphous SiO₂ with 4.1 OH per nm²", "note": "O–H* + Hf(OiPr)₄ → O–Hf(OiPr)₃* + iPrOH.", "r²SCAN+rVV10": -0.23, "rev-vdW-DF2": 0.08, "optB88-vdW": -0.55, "HSE06-D3(BJ)": -0.07, "ωB97M-V": -0.49}, {"member": "bare W(110)", "note": "Hf(OiPr)₄ → C₁₂H₂₇HfO₄* + H*, by C–H scission. Somewhere on its path inhibitors have moved across the face, with no barrier calculated for that.", "r²SCAN+rVV10": 0.45, "rev-vdW-DF2": 0.69, "optB88-vdW": 0.35}], "agreement": {"margin": 0.1, "all methods": {"on_each_member's_sign": {"agree": 1, "disagree": 0, "too_close_to_tell": 2}, "on_each_pair's_order": {"agree": 3, "disagree": 0}}, "rev-vdW-DF2 against r²SCAN+rVV10": {"on_each_member's_sign": {"agree": 2, "disagree": 0, "too_close_to_tell": 1}, "on_each_pair's_order": {"agree": 3, "disagree": 0}, "mean_difference": 0.227, "mean_absolute_difference_as_percent_of_the_mean_size": 67.3, "mean_absolute_difference_in_changes_between_members_as_percent_of_their_mean_size": 26.5}, "optB88-vdW against r²SCAN+rVV10": {"on_each_member's_sign": {"agree": 2, "disagree": 0, "too_close_to_tell": 1}, "on_each_pair's_order": {"agree": 3, "disagree": 0}, "mean_difference": -0.28, "mean_absolute_difference_as_percent_of_the_mean_size": 83.2, "mean_absolute_difference_in_changes_between_members_as_percent_of_their_mean_size": 47.1}, "HSE06-D3(BJ) against r²SCAN+rVV10": {"on_each_member's_sign": {"agree": 1, "disagree": 0, "too_close_to_tell": 1}, "on_each_pair's_order": {"agree": 1, "disagree": 0}, "mean_difference": 0.04, "mean_absolute_difference_as_percent_of_the_mean_size": 42.9, "mean_absolute_difference_in_changes_between_members_as_percent_of_their_mean_size": 42.9}, "ωB97M-V against r²SCAN+rVV10": {"on_each_member's_sign": {"agree": 2, "disagree": 0}, "on_each_pair's_order": {"agree": 1, "disagree": 0}, "mean_difference": -0.18, "mean_absolute_difference_as_percent_of_the_mean_size": 64.3, "mean_absolute_difference_in_changes_between_members_as_percent_of_their_mean_size": 28.6}}}, {"quantity": "the whole precursor's adsorption energy on the layer with one molecule missing, in eV", "methods_and_checks": ["Plane-wave PAW DFT on slabs in the DFT code. Learned potentials proposed the structures, r²SCAN+rVV10 converged them, and any other method is a single point on those. Energies have no zero-point terms. Each member has the fastest of its searched reactions, by transition-state theory at 250 °C and 10 Pa, so the sort can change along the series. A product can fall back until its by-product leaves, or until a further step uses it up, which is assumed to take a second. An H atom that splits off an arriving molecule on a metal is assumed not to return. The layer is one packing in a small periodic cell, on an ideal slab, and a missing molecule repeats in every cell. A real layer has a range of gaps, and boundaries and dirt, and can spread aside to make room. A co-reactant can also change it, as by hydrolysing a silane's remaining ligands. So these numbers don't say whether a real film grows. No barrier in a layer has been checked against a measurement. Forty cases on layers were searched again, from another seed and with twice the effort. In r²SCAN+rVV10, 76 bound states moved by 0.06 eV on average (5% of the binding), and three were lower by 0.2 to 0.9 eV. 126 reactions' tops moved by 0.15 eV (13% of their mean distance from the gas's level): 12 were lower by 0.2 to 1.3 eV, and 14 higher by 0.2 to 1.0. So the fastest rate at 250 °C moved over a hundredfold on 17 of 75 faces. Both searches share their potentials and their rules for sites, and can miss the same path. These are calculated steps on ideal slabs, and no forecast of whether or where a film grows, even where the methods agree. A rule that we built on such steps called 22 of 50 published cases of selective deposition rightly (44%), where always saying “no selectivity” gets 25."], "members": [{"member": "amorphous HfO₂ with 6.7 OH per nm²", "r²SCAN+rVV10": -1.83, "rev-vdW-DF2": -1.49, "optB88-vdW": -2.12, "HSE06-D3(BJ)": -1.98, "ωB97M-V": -1.9}, {"member": "amorphous SiO₂ with 4.1 OH per nm²", "r²SCAN+rVV10": -1.13, "rev-vdW-DF2": -1.08, "optB88-vdW": -1.63, "HSE06-D3(BJ)": -1.31, "ωB97M-V": -1.32}, {"member": "bare W(110)", "r²SCAN+rVV10": -2.95, "rev-vdW-DF2": -2.41, "optB88-vdW": -2.77}], "agreement": {"margin": 0.1, "all methods": {"on_each_member's_sign": {"agree": 3, "disagree": 0}, "on_each_pair's_order": {"agree": 3, "disagree": 0}}, "rev-vdW-DF2 against r²SCAN+rVV10": {"on_each_member's_sign": {"agree": 3, "disagree": 0}, "on_each_pair's_order": {"agree": 3, "disagree": 0}, "mean_difference": 0.31, "mean_absolute_difference_as_percent_of_the_mean_size": 15.7, "mean_absolute_difference_in_changes_between_members_as_percent_of_their_mean_size": 26.9}, "optB88-vdW against r²SCAN+rVV10": {"on_each_member's_sign": {"agree": 3, "disagree": 0}, "on_each_pair's_order": {"agree": 3, "disagree": 0}, "mean_difference": -0.203, "mean_absolute_difference_as_percent_of_the_mean_size": 16.4, "mean_absolute_difference_in_changes_between_members_as_percent_of_their_mean_size": 37.4}, "HSE06-D3(BJ) against r²SCAN+rVV10": {"on_each_member's_sign": {"agree": 2, "disagree": 0}, "on_each_pair's_order": {"agree": 1, "disagree": 0}, "mean_difference": -0.165, "mean_absolute_difference_as_percent_of_the_mean_size": 11.1, "mean_absolute_difference_in_changes_between_members_as_percent_of_their_mean_size": 4.3}, "ωB97M-V against r²SCAN+rVV10": {"on_each_member's_sign": {"agree": 2, "disagree": 0}, "on_each_pair's_order": {"agree": 1, "disagree": 0}, "mean_difference": -0.13, "mean_absolute_difference_as_percent_of_the_mean_size": 8.8, "mean_absolute_difference_in_changes_between_members_as_percent_of_their_mean_size": 17.1}}}, {"quantity": "the energy of the fastest reaction's top on the layer with one molecule missing, from the reactants, in eV", "methods_and_checks": ["Plane-wave PAW DFT on slabs in the DFT code. Learned potentials proposed the structures, r²SCAN+rVV10 converged them, and any other method is a single point on those. Energies have no zero-point terms. Each member has the fastest of its searched reactions, by transition-state theory at 250 °C and 10 Pa, so the sort can change along the series. A product can fall back until its by-product leaves, or until a further step uses it up, which is assumed to take a second. An H atom that splits off an arriving molecule on a metal is assumed not to return. The layer is one packing in a small periodic cell, on an ideal slab, and a missing molecule repeats in every cell. A real layer has a range of gaps, and boundaries and dirt, and can spread aside to make room. A co-reactant can also change it, as by hydrolysing a silane's remaining ligands. So these numbers don't say whether a real film grows. No barrier in a layer has been checked against a measurement. Forty cases on layers were searched again, from another seed and with twice the effort. In r²SCAN+rVV10, 76 bound states moved by 0.06 eV on average (5% of the binding), and three were lower by 0.2 to 0.9 eV. 126 reactions' tops moved by 0.15 eV (13% of their mean distance from the gas's level): 12 were lower by 0.2 to 1.3 eV, and 14 higher by 0.2 to 1.0. So the fastest rate at 250 °C moved over a hundredfold on 17 of 75 faces. Both searches share their potentials and their rules for sites, and can miss the same path. These are calculated steps on ideal slabs, and no forecast of whether or where a film grows, even where the methods agree. A rule that we built on such steps called 22 of 50 published cases of selective deposition rightly (44%), where always saying “no selectivity” gets 25."], "members": [{"member": "amorphous HfO₂ with 6.7 OH per nm²", "note": "O–H* + Hf(OiPr)₄ → O–Hf(OiPr)₃* + iPrOH. Somewhere on its path other bonds changed too, or an inhibitor was pushed up.", "r²SCAN+rVV10": -1.51, "rev-vdW-DF2": -1.17, "optB88-vdW": -1.79, "HSE06-D3(BJ)": -1.64, "ωB97M-V": -1.54}, {"member": "amorphous SiO₂ with 4.1 OH per nm²", "note": "O–H* + Hf(OiPr)₄ → O–Hf(OiPr)₃* + iPrOH.", "r²SCAN+rVV10": -0.98, "rev-vdW-DF2": -0.75, "optB88-vdW": -1.38, "HSE06-D3(BJ)": -1.01, "ωB97M-V": -1.14}, {"member": "bare W(110)", "note": "Hf(OiPr)₄ → Hf(OiPr)₃* + OiPr*.", "r²SCAN+rVV10": -2.59, "rev-vdW-DF2": -2.02, "optB88-vdW": -2.37}], "agreement": {"margin": 0.1, "all methods": {"on_each_member's_sign": {"agree": 3, "disagree": 0}, "on_each_pair's_order": {"agree": 3, "disagree": 0}}, "rev-vdW-DF2 against r²SCAN+rVV10": {"on_each_member's_sign": {"agree": 3, "disagree": 0}, "on_each_pair's_order": {"agree": 3, "disagree": 0}, "mean_difference": 0.38, "mean_absolute_difference_as_percent_of_the_mean_size": 22.4, "mean_absolute_difference_in_changes_between_members_as_percent_of_their_mean_size": 21.1}, "optB88-vdW against r²SCAN+rVV10": {"on_each_member's_sign": {"agree": 3, "disagree": 0}, "on_each_pair's_order": {"agree": 3, "disagree": 0}, "mean_difference": -0.153, "mean_absolute_difference_as_percent_of_the_mean_size": 17.7, "mean_absolute_difference_in_changes_between_members_as_percent_of_their_mean_size": 38.5}, "HSE06-D3(BJ) against r²SCAN+rVV10": {"on_each_member's_sign": {"agree": 2, "disagree": 0}, "on_each_pair's_order": {"agree": 1, "disagree": 0}, "mean_difference": -0.08, "mean_absolute_difference_as_percent_of_the_mean_size": 6.4, "mean_absolute_difference_in_changes_between_members_as_percent_of_their_mean_size": 18.9}, "ωB97M-V against r²SCAN+rVV10": {"on_each_member's_sign": {"agree": 2, "disagree": 0}, "on_each_pair's_order": {"agree": 1, "disagree": 0}, "mean_difference": -0.095, "mean_absolute_difference_as_percent_of_the_mean_size": 7.6, "mean_absolute_difference_in_changes_between_members_as_percent_of_their_mean_size": 24.5}}}]}